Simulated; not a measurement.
{"material": "P6₃/mmc NiAs(10-10) on Fd-3m Ge(111)", "family": "metals on semiconductors and insulators", "design": {"substrate": "Ge", "film": "NiAs", "fit": 1}, "method": "One abrupt interface between two stoichiometric slabs in vacuum, at 0 K, with the film strained to the substrate. Indices are on the axes of each space group's standard setting. Each crystal was relaxed beforehand in r²SCAN+rVV10 in VASP. The learned potential PET-MAD ranked its faces and endings, and with D3 chose the arrangement, and but for magnetic metals and some other magnets set the film's thinning and inner displacements and each slab's far face, which DFT holds as they are. r²SCAN+rVV10 in our DFT code (PAW, 480 eV, dipole correction) relaxed up to 6 Å on each side of the interface, and the same atoms of each slab alone, for up to three pairs of endings. The values are those of the pair with the highest work of separation less the cost of its two cuts, which is the potential's less what the bare slabs gain in DFT. Band edges are those of the unstrained bulk crystals in HSE06, plus any spin–orbit shift from r²SCAN in VASP, lined up by the atoms' potentials in each slab's middle, and followed to the interface along any field there.", "check_against_measurements": {"summary": "The barriers were compared with published measurements on 249 pairs, whatever face was measured and with a pair's two barriers related by its measured gap, and were 0.45 eV off for electrons and 0.53 for holes (root mean square), with the largest misses on wide gaps. Their differences between two substrates under one metal beat predicting none, though for electrons only narrowly without the gaps of over 5 eV, but those between two metals on one substrate didn't: they were 0.44 eV off against 0.38, though 70% of those measured at 0.2 eV or more had the right sign. The works were compared with those of 62 pairs, mostly from liquid drops on ceramics or glass and then raised by 28% (the median by which the solid metals' calculated surface energies exceed their liquids' measured surface tensions), and were 0.76 J/m² too high on average, most of all on nitrides, SiC and diamond, and their differences were worse than predicting none (1.04 against 0.54 J/m²). The dipole is unchecked. Where two metals' barriers were calculated to differ by 0.65 eV or more, the measured difference was typically a third of that, so a ranking of metals is the calculation's, and may not hold in real contacts. The 25 electron barriers that were calculated at 0.6 eV or less, with 1.5 eV or more for holes, were 0.5 eV too low on average. About a fifth of the library was added after this comparison: most of its magnets, ordered alloys and semimetals, every crystal of over 24 atoms, and those with Pr, Nd or a noble gas. Eleven electron barriers with those metals, seven of them Cr's, were then 0.77 eV off, or 0.43 without Cr on BN, which was 2.2 eV too low. Three more were stopped unfinished.", "properties": {"electron barrier": {"bar": "missed, with an error in a change of substrate of 0.63 eV, against a bar of 0.40 and 1.31 for predicting no change", "least_change_taken_as_resolved": "0.65 eV"}, "hole barrier": {"bar": "missed, with an error in a change of substrate of 0.80 eV, against a bar of 0.40 and 1.71 for predicting no change", "least_change_taken_as_resolved": "0.8 eV"}}, "failed": {"a barrier's change between two metals on one substrate": "an error of 0.44 eV, against a bar of 0.40 and 0.38 for predicting no change", "work of separation": "an error in a change of 1.04 J/m², against a bar of 0.45 and 0.54 for predicting no change"}}, "known_limit": "Against measurements of liquid metals on crystals with a gap, this method's works of separation did worse than predicting no change. They are those of ideal, clean faces, and can be many times the measured ones, above all on diamond, SiC and nitrides. Our DFT code often warns that a k-mesh, which is shifted off Γ, lacks the crystal's symmetry. For 107 bulk crystals with that warning, the HSE06 gaps were within 0.1 eV of VASP's. Its effect on the slabs is untested.", "warnings": ["Nothing tests how far the two crystals would react in time, or whether this interface could be grown. Other faces, endings or oxygen contents can give very different values."], "caution": "Some of these results are doubtful; see the notes after them.", "substrate": {"formula": "Ge", "space_group": "Fd-3m", "lattice_lengths_A": [5.658, 5.658, 5.658], "face": "(111)", "cells_in_the_ending": 1, "outer_planes_before_relaxing": "Ge, Ge at 0.8 Å", "hse06_gap_eV": 0.67, "r2scan_rvv10_gap_without_spin_orbit_coupling_eV": 0.44, "spin_orbit_coupling_included": true, "bare_ionisation_energy_eV": 4.68, "bare_electron_affinity_eV": 4.01}, "film": {"formula": "NiAs", "space_group": "P6_3/mmc", "lattice_lengths_A": [3.593, 3.593, 4.999], "face": "(10-10)", "cells_in_the_ending": 1, "outer_planes_before_relaxing": "As, Ni₂ at 1.0 Å, As at 2.1 Å", "on_the_relaxed_bare_face": "each element's outermost atom lies at a depth of 0.0 Å for As and 1.2 Å for Ni", "note": "The lattice lengths are the unstrained crystal's, and the bare levels the strained film's.", "bare_work_function_eV": 5.01}, "fit": "4 cells of NiAs(10-10) on 5 of Ge(111), with [1-210] along [1-21], in 69.3 Å² and 139 atoms; the film is strained by +0.0% and −3.6% in the plane and +2.1% along its normal", "values": {"electron_barrier_eV": 0.64, "hole_barrier_eV": 0.03, "work_of_separation_J_per_m2": 1.51, "shortest_distance_across_A": 2.41, "interface_dipole_eV": 0.36}, "standard_errors": {"electron_barrier_eV": 0.2, "hole_barrier_eV": 0.2, "interface_dipole_eV": 0.2}, "definitions": {"electron_barrier_eV": "The substrate's conduction edge less the Fermi level.", "hole_barrier_eV": "The Fermi level less the substrate's valence edge.", "work_of_separation_J_per_m2": "The energy to part the interface into two relaxed slabs, with the film still strained.", "shortest_distance_across_A": "The shortest distance between an atom of the substrate and one of the film.", "interface_dipole_eV": "How far joining raises the film's levels against the substrate's, from where a common vacuum level puts them.", "standard_errors": "Rough allowances for tied endings, a field in a slab, charge in r²SCAN's bands or a semimetal's gap on the k-mesh. They aren't statistical, and leave out the method's own error."}, "search": ["the learned potential PET-MAD, with D3's dispersion, relaxed 32 placings, and has a work of separation of 1.56 J/m² for this one", "Ge ends, before relaxing and in one cell of its face, in Ge, Ge at 0.8 Å", "NiAs ends, before relaxing and in one cell of its face, in As, Ni₂ at 1.0 Å, As at 2.1 Å", "the far face of Ge, away from the interface, is capped with hydrogen, which the count of atoms includes"], "other_endings": [], "bonding": "shortest distance across 2.41 Å (Ni–Ge, the film's atom first); contacts within 1.17 times their covalent radii and 0.7 Å of both atoms' shortest: Ni–Ge 1.4 per nm² at 2.41 Å, As–Ge 5.8 per nm² at 2.42–2.53 Å", "structure": {"cell_A": [[0.0, 6.93, 0.0], [-10.002, -3.465, 0.0], [0.0, 0.0, 50.4]], "symbols": "Ge Ge Ge Ge Ge Ge Ge Ge Ge Ge Ge Ge Ge Ge H Ge Ge Ge Ge Ge Ge Ge Ge Ge Ge Ge Ge Ge Ge H Ge Ge Ge Ge Ge Ge Ge Ge Ge Ge Ge Ge Ge Ge H Ge Ge Ge Ge Ge Ge Ge Ge Ge Ge Ge Ge Ge Ge H Ge Ge Ge Ge Ge Ge Ge Ge Ge Ge Ge Ge Ge Ge H As Ni Ni As As Ni Ni As As Ni Ni As As Ni Ni As As Ni Ni As As Ni Ni As As Ni Ni As As Ni Ni As As Ni Ni As As Ni Ni As As Ni Ni As As Ni Ni As As Ni Ni As As Ni Ni As As Ni Ni As As Ni Ni As", "substrate_atoms": 75, "positions_from_the_learned_potential_A": [[-5.99, 1.16, 8.95], [-7.99, 2.31, 9.73], [-7.99, 2.31, 12.17], [-7.99, 0.0, 12.99], [-8.0, -0.0, 15.44], [-6.0, 1.15, 16.26], [-6.0, 1.15, 18.71], [-8.0, 2.31, 19.53], [-8.0, 2.31, 21.98], [-8.0, -0.0, 22.79], [-7.99, 0.01, 25.25], [-5.97, 1.16, 26.05], [-5.88, 1.21, 28.5], [-7.9, 2.34, 29.31], [-5.99, 1.16, 7.4], [-1.99, 1.16, 8.95], [-3.99, 2.31, 9.73], [-3.99, 2.31, 12.17], [-3.99, 0.0, 12.99], [-4.0, -0.0, 15.44], [-2.0, 1.15, 16.26], [-2.0, 1.15, 18.71], [-4.0, 2.31, 19.53], [-4.0, 2.31, 21.98], [-4.0, -0.0, 22.79], [-4.01, -0.05, 25.25], [-2.02, 1.17, 25.97], [-2.1, 1.22, 28.38], [-3.94, 2.15, 29.78], [-1.99, 1.16, 7.4], [-3.99, 4.62, 8.95], [-5.99, -1.15, 9.73], [-5.99, -1.15, 12.17], [-5.99, 3.47, 12.99], [-6.0, 3.46, 15.44], [-4.0, 4.62, 16.26], [-4.0, 4.62, 18.71], [-6.0, -1.15, 19.53], [-6.0, -1.15, 21.98], [-6.0, 3.46, 22.79], [-6.0, 3.48, 25.25], [-4.02, 4.59, 26.2], [-4.01, 4.49, 28.72], [-6.05, -1.11, 29.26], [-3.99, 4.62, 7.4], [-7.99, -2.31, 8.95], [-9.99, -1.15, 9.73], [-9.99, -1.15, 12.17], [-10.0, 3.47, 12.99], [0.0, 0.0, 15.44], [-8.0, -2.31, 16.26], [-8.0, -2.31, 18.71], [-10.0, -1.15, 19.53], [-10.0, -1.15, 21.98], [0.0, 0.0, 22.79], [-0.01, -0.0, 25.23], [-8.03, -2.3, 26.06], [-8.06, -2.27, 28.51], [-0.13, 2.33, 29.3], [-7.99, -2.31, 7.4], [-9.99, 1.16, 8.95], [-1.99, 5.78, 9.73], [-1.99, 5.78, 12.17], [-1.99, 3.47, 12.99], [-2.0, 3.46, 15.44], [-0.0, 4.62, 16.26], [-0.0, 4.62, 18.71], [-2.0, 5.77, 19.53], [-2.0, 5.77, 21.98], [-2.0, 3.46, 22.79], [-2.02, 3.49, 25.25], [-9.99, 1.16, 26.08], [-9.97, 1.18, 28.55], [-2.0, 5.85, 29.18], [-9.99, 1.16, 7.4], [-4.39, 4.41, 43.0], [-5.6, 2.68, 41.87], [-3.18, 2.68, 41.87], [-1.89, 0.95, 40.99], [-4.39, 2.68, 39.88], [-5.64, 0.95, 38.85], [-3.13, 0.95, 38.85], [-1.89, 2.68, 37.77], [-4.39, 4.41, 36.78], [-5.63, 2.69, 35.7], [-3.14, 2.68, 35.71], [-1.98, 0.95, 34.62], [-4.3, 2.66, 33.61], [-5.64, 4.34, 32.73], [-3.08, 4.33, 32.59], [-1.28, 2.75, 31.5], [-9.39, 0.95, 43.0], [-0.6, 2.68, 41.87], [-8.18, -0.78, 41.87], [-6.89, 4.41, 40.99], [-9.39, -0.78, 39.88], [-0.64, 0.95, 38.85], [-8.13, -2.52, 38.85], [-6.89, -0.78, 37.77], [-9.39, 0.95, 36.78], [-0.64, 2.67, 35.7], [-8.13, -0.78, 35.73], [-6.87, 4.43, 34.7], [-9.51, -0.78, 33.61], [-0.62, 4.63, 32.69], [-8.08, 0.81, 32.68], [-6.68, -0.81, 31.59], [-4.39, 0.95, 43.0], [-5.6, -0.79, 41.87], [-3.18, -0.78, 41.87], [-1.89, 4.41, 40.99], [-4.39, -0.78, 39.88], [-5.64, 4.41, 38.85], [-3.13, 4.41, 38.85], [-1.89, 6.15, 37.77], [-4.39, 0.95, 36.78], [-5.63, -0.8, 35.74], [-3.15, -0.78, 35.68], [-1.89, 4.42, 34.67], [-4.36, -0.8, 33.52], [-5.57, 0.99, 32.64], [-3.11, 1.43, 31.98], [-2.09, 6.21, 31.56], [-9.39, -2.52, 43.0], [-0.6, 6.14, 41.87], [-8.18, 2.68, 41.87], [-6.89, 0.95, 40.99], [-9.39, 2.68, 39.88], [-0.64, 4.41, 38.85], [-8.13, 0.95, 38.85], [-6.89, 2.68, 37.77], [-9.39, -2.52, 36.78], [-0.63, 6.17, 35.68], [-8.12, 2.67, 35.73], [-6.83, 0.92, 34.68], [-9.18, 2.7, 33.59], [-0.68, 0.8, 32.7], [-8.1, -2.39, 32.66], [-7.08, 2.66, 31.62]], "relaxed_positions_A": [[-5.99, 1.16, 8.95], [-7.99, 2.31, 9.73], [-7.99, 2.31, 12.17], [-7.99, 0.0, 12.99], [-8.0, 0.0, 15.44], [-6.0, 1.15, 16.26], [-6.0, 1.15, 18.71], [-8.0, 2.31, 19.53], [-8.0, 2.31, 21.98], [-8.0, 0.0, 22.79], [-7.98, 0.02, 25.25], [-5.96, 1.18, 26.05], [-5.88, 1.19, 28.5], [-7.89, 2.32, 29.31], [-5.99, 1.16, 7.4], [-1.99, 1.16, 8.95], [-3.99, 2.31, 9.73], [-3.99, 2.31, 12.17], [-3.99, 0.0, 12.99], [-4.0, 0.0, 15.44], [-2.0, 1.15, 16.26], [-2.0, 1.15, 18.71], [-4.0, 2.31, 19.53], [-4.0, 2.31, 21.98], [-4.0, 0.0, 22.79], [-4.0, -0.04, 25.24], [-2.01, 1.17, 25.96], [-2.07, 1.19, 28.37], [-3.91, 2.15, 29.7], [-1.99, 1.16, 7.4], [-3.99, 4.62, 8.95], [-5.99, -1.15, 9.73], [-5.99, -1.15, 12.17], [-5.99, 3.47, 12.99], [-6.0, 3.46, 15.44], [-4.0, 4.62, 16.26], [-4.0, 4.62, 18.71], [-6.0, -1.15, 19.53], [-6.0, -1.15, 21.98], [-6.0, 3.46, 22.79], [-6.0, 3.48, 25.25], [-4.01, 4.59, 26.17], [-3.98, 4.47, 28.69], [-6.01, -1.13, 29.26], [-3.99, 4.62, 7.4], [-7.99, -2.31, 8.95], [-9.99, -1.15, 9.73], [-9.99, -1.15, 12.17], [-10.0, 3.47, 12.99], [0.0, 0.0, 15.44], [-8.0, -2.31, 16.26], [-8.0, -2.31, 18.71], [-10.0, -1.15, 19.53], [-10.0, -1.15, 21.98], [0.0, 0.0, 22.79], [0.0, 0.01, 25.23], [-8.02, -2.29, 26.06], [-8.03, -2.3, 28.52], [-0.09, 2.31, 29.27], [-7.99, -2.31, 7.4], [-9.99, 1.16, 8.95], [-1.99, 5.78, 9.73], [-1.99, 5.78, 12.17], [-1.99, 3.47, 12.99], [-2.0, 3.46, 15.44], [0.0, 4.62, 16.26], [0.0, 4.62, 18.71], [-2.0, 5.77, 19.53], [-2.0, 5.77, 21.98], [-2.0, 3.46, 22.79], [-2.0, 3.5, 25.25], [-9.97, 1.18, 26.06], [-9.95, 1.17, 28.53], [-1.98, 5.82, 29.17], [-9.99, 1.16, 7.4], [-4.4, 4.4, 43.01], [-5.61, 2.67, 41.89], [-3.19, 2.67, 41.89], [-1.9, 0.94, 41.01], [-4.4, 2.67, 39.9], [-5.66, 0.94, 38.87], [-3.14, 0.94, 38.87], [-1.9, 2.67, 37.78], [-4.4, 4.4, 36.8], [-5.64, 2.68, 35.71], [-3.14, 2.66, 35.73], [-1.96, 0.93, 34.62], [-4.27, 2.63, 33.63], [-5.66, 4.28, 32.73], [-3.09, 4.34, 32.6], [-1.24, 2.77, 31.47], [-9.4, 0.94, 43.01], [-0.61, 2.67, 41.89], [-8.19, -0.79, 41.89], [-6.9, 4.4, 41.01], [-9.4, -0.8, 39.9], [-0.65, 0.94, 38.87], [-8.14, -2.53, 38.87], [-6.9, -0.8, 37.78], [-9.4, 0.94, 36.8], [-0.66, 2.65, 35.69], [-8.15, -0.78, 35.74], [-6.89, 4.42, 34.69], [-9.53, -0.78, 33.6], [-0.64, 4.68, 32.64], [-8.1, 0.8, 32.67], [-6.64, -0.83, 31.59], [-4.4, 0.94, 43.01], [-5.61, -0.8, 41.89], [-3.19, -0.79, 41.89], [-1.9, 4.4, 41.01], [-4.4, -0.8, 39.9], [-5.66, 4.4, 38.87], [-3.14, 4.4, 38.87], [-1.9, 6.13, 37.78], [-4.4, 0.94, 36.8], [-5.65, -0.82, 35.76], [-3.16, -0.78, 35.68], [-1.9, 4.42, 34.65], [-4.43, -0.85, 33.56], [-5.54, 0.98, 32.64], [-3.1, 1.51, 31.88], [-2.18, 6.23, 31.55], [-9.4, -2.53, 43.01], [-0.61, 6.13, 41.89], [-8.19, 2.67, 41.89], [-6.9, 0.94, 41.01], [-9.4, 2.67, 39.9], [-0.65, 4.4, 38.87], [-8.14, 0.94, 38.87], [-6.9, 2.67, 37.78], [-9.4, -2.53, 36.8], [-0.65, 6.16, 35.72], [-8.14, 2.65, 35.72], [-6.85, 0.91, 34.66], [-9.2, 2.7, 33.58], [-0.72, 0.79, 32.66], [-8.13, -2.37, 32.65], [-7.09, 2.65, 31.62]], "largest_force_eV_per_A": 0.027}, "notes_on_the_results": {"warnings": ["Alone, the slab of Ge has states deep in its gap, as a face that isn't fully reconstructed does. Its bare levels, the dipole and the work may therefore be far from a real surface's, and so may the line-up where the crystals hardly bond.", "The Fermi level has reached r²SCAN's own valence band, whose carriers hold it back, so the barriers are less sure. The edges are read just behind the relaxed atoms."]}, "run_times": ["structure search with the learned potential PET-MAD and D3 (139 atoms): 317 s on 16 vCPUs (AMD EPYC).", "r²SCAN+rVV10 potentials and edges of a bulk crystal in our DFT code (2 atoms): 3 s on 16 vCPUs (AMD EPYC).", "HSE06 band edges of a bulk crystal in our DFT code (2 atoms): 4 s on 16 vCPUs (AMD EPYC).", "r²SCAN+rVV10 relaxation of a slab in our DFT code, 3 runs (64 to 139 atoms): 78 to 581 s each on 16 vCPUs (AMD EPYC).", "r²SCAN+rVV10 single point of a slab in our DFT code (139 atoms): 304 s on 60 vCPUs (AMD EPYC).", "r²SCAN+rVV10 single point of a slab in our DFT code, 2 runs (64 to 75 atoms): 149 to 156 s each on 16 vCPUs (AMD EPYC, Intel Xeon)."]}